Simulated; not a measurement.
{"series": "Adsorption of the chlorosilanes on Si₀.₅Ge₀.₅(100)-(2×1), with one Cl on each dimer atom, beyond DFT", "what_changes": "the number of Cl", "about": "These values are gathered from the members' own records, and the series may have further members that aren't given here. A pair of members is compared in the methods that have both. The methods disagree on it if two put it in opposite orders, each by more than any stated margin, and it's otherwise too close to tell if one is within that margin. Signs are counted likewise. A percentage is null where the mean size is within the margin. Agreement between methods doesn't show that they're right.", "quantities": [{"quantity": "adsorption energy, in eV", "methods_and_checks": ["Plane-wave PAW DFT, with one adsorbate in a periodic slab's cell. A learned potential proposed the poses, r²SCAN+rVV10 relaxed the best, and the other functionals took its lowest structure, which they relaxed again on metals and left as it was elsewhere, so another form may be lower in them. Each value is for the lowest structure found in which the adsorbate stays whole, counted from the clean slab and the free adsorbate, and is negative for binding. A member that reacted in every start, or in effect in its lowest structure, is missing. Reactions weren't searched for and no barrier was calculated, so a member with no remark on a lower product may be only metastable too. Members can also differ in their cell, as each one's coverage shows, and unlike surfaces in their slab's thickness and in how fully they're ended. The methods beyond DFT are single points on r²SCAN+rVV10's structures. The RPA takes the whole slab and PBEsol's orbitals, and rSE adds renormalised single excitations. A CCSD(T)-corrected value is RPA+rSE's on the slab, or failing that r²SCAN+rVV10's, plus CCSD(T)'s difference from it on a capped cluster."], "members": [{"member": "SiH4", "note": "0.8 per nm²; no bond to the surface; in r²SCAN+rVV10 its class is unchecked against measurements; in RPA+rSE its class is unchecked against measurements", "RPA+rSE": -0.14, "RPA": -0.11, "r²SCAN+rVV10": -0.14, "rev-vdW-DF2": -0.13, "RPBE-D3": -0.13, "HSE06-D3": -0.18, "ωB97M-V": -0.16}, {"member": "SiCl4", "note": "0.8 per nm²; no bond to the surface; in r²SCAN+rVV10 its class is unchecked against measurements; in RPA+rSE its class is unchecked against measurements", "RPA+rSE": -0.29, "RPA": -0.24, "r²SCAN+rVV10": -0.29, "rev-vdW-DF2": -0.26, "RPBE-D3": -0.26, "HSE06-D3": -0.36, "ωB97M-V": -0.32}], "agreement": {"margin": 0.05, "all methods": {"on_each_member's_sign": {"agree": 2, "disagree": 0}, "on_each_pair's_order": {"agree": 1, "disagree": 0}}, "RPA against RPA+rSE": {"on_each_member's_sign": {"agree": 2, "disagree": 0}, "on_each_pair's_order": {"agree": 1, "disagree": 0}, "mean_difference": 0.04, "mean_absolute_difference_as_percent_of_the_mean_size": 18.6, "mean_absolute_difference_in_changes_between_members_as_percent_of_their_mean_size": 13.3}, "r²SCAN+rVV10 against RPA+rSE": {"on_each_member's_sign": {"agree": 2, "disagree": 0}, "on_each_pair's_order": {"agree": 1, "disagree": 0}, "mean_difference": 0.0, "mean_absolute_difference_as_percent_of_the_mean_size": 0.0, "mean_absolute_difference_in_changes_between_members_as_percent_of_their_mean_size": 0.0}, "rev-vdW-DF2 against RPA+rSE": {"on_each_member's_sign": {"agree": 2, "disagree": 0}, "on_each_pair's_order": {"agree": 1, "disagree": 0}, "mean_difference": 0.02, "mean_absolute_difference_as_percent_of_the_mean_size": 9.3, "mean_absolute_difference_in_changes_between_members_as_percent_of_their_mean_size": 13.3}, "RPBE-D3 against RPA+rSE": {"on_each_member's_sign": {"agree": 2, "disagree": 0}, "on_each_pair's_order": {"agree": 1, "disagree": 0}, "mean_difference": 0.02, "mean_absolute_difference_as_percent_of_the_mean_size": 9.3, "mean_absolute_difference_in_changes_between_members_as_percent_of_their_mean_size": 13.3}, "HSE06-D3 against RPA+rSE": {"on_each_member's_sign": {"agree": 2, "disagree": 0}, "on_each_pair's_order": {"agree": 1, "disagree": 0}, "mean_difference": -0.055, "mean_absolute_difference_as_percent_of_the_mean_size": 25.6, "mean_absolute_difference_in_changes_between_members_as_percent_of_their_mean_size": 20.0}, "ωB97M-V against RPA+rSE": {"on_each_member's_sign": {"agree": 2, "disagree": 0}, "on_each_pair's_order": {"agree": 1, "disagree": 0}, "mean_difference": -0.025, "mean_absolute_difference_as_percent_of_the_mean_size": 11.6, "mean_absolute_difference_in_changes_between_members_as_percent_of_their_mean_size": 6.7}}}]}